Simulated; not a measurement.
{"subject": "Segregation of Al to the Σ3 (112)[1-10] symmetric tilt boundary of Cu (fcc)", "series": ["Guests at the Σ3 (112)[1-10] symmetric tilt boundary of Cu (fcc), in which the guest changes", "Al at the grain boundaries of Cu (fcc), in which the boundary changes", "Al at the Σ3 (112)[1-10] symmetric tilt boundary of fcc metals, in which the host changes"], "method": "Plane-wave PAW r²SCAN, at a cutoff of 450 eV, with no spin–orbit coupling, zero-point energy or entropy. The periodic cell has 232 sites and one guest for every 0.63 nm² of the boundary, 8.0 Å from its images. Its size is fixed, and its second boundary, whose atoms are held, is 21.3 Å away. The learned potential PET-MAD proposed forms at the boundary from 25 starts. r²SCAN relaxed 7 of those forms, mostly the likeliest to be lowest. The perfect crystal, in a cell of 108 sites, was searched likewise. The starts had the guest both on sites and in holes, and an atom that it replaces goes to the perfect crystal. A guest beside a vacancy wasn't tried, and a large one may lie lower there. Relaxations ran to 0.015 eV/Å, looser than the program's default, on 6 k-points with a Gaussian smearing of 0.25 eV. Each energy is a single point on 21 k-points, at a smearing of 0.15 eV, with a search for lower electronic states, extrapolated to no smearing. In those the program solves a few k-points and interpolates to the rest, which isn't its default, and the search's trials take a coarser mesh. The other cells' meshes are about as dense. The other methods are such single points on r²SCAN's lowest structures, scaled to their own volume of Cu: PBEsol (360 eV, lengths × 0.9964) and RPBE (360 eV, lengths × 1.0269). Neighbours are an element's atoms up to 1.25 times as far as its nearest. A Bader charge is left out where the program warned that the basins are ill-defined. A segregation energy is a form's energy less that of the guest's lowest form in the perfect crystal, so a negative one means that the boundary binds it. Whether the guest would dissolve or precipitate isn't tested.", "known_errors": "In our tests on 14 cases in metals, twice the area moved the lowest segregation energy by 0.04 eV on average (6% of the mean size, and at most 0.20 eV), and the change in the work of separation by 0.05 eV on average (5% of the mean size, and at most 0.39 eV). Harder searches on other potentials found a form over 0.05 eV lower, in the bulk or at the boundary, in none of 40 random cases, and on the faces in 1 of 40.", "lab_check": "This sort missed its lab check, of segregation energies in metals. Differences between guests' enthalpies in one metal were off by 0.43 eV, or 139% of their measured size. The median of three of our higher-energy boundaries stood for a polycrystal. Ours is the lowest site's energy at 0 K, while a measurement is made hot, and averages over many sites.", "clean_boundary": {"method": "r²SCAN", "crystal": "fcc", "sigma": 3, "disorientation_deg": 60.0, "energy_J_m2": 0.657, "excess_volume_A": 0.1, "work_of_separation_J_m2": 2.94, "roomiest_hole_radius_A": 1.91, "roomiest_hole_radius_in_the_bulk_A": 1.79, "repeat_in_coincidence_cells": 1, "found_by": "A search of 1,000 trials on interatomic potentials, ranked by the learned PET-MAD, varied the grains' slide, the boundary's number of atoms and its repeat, at the crystal's composition. r²SCAN relaxed the lowest candidates, and this is the lowest of those that ended soundly, or the simplest that ties with it."}, "in_the_perfect_crystal": [{"form": "in place of Cu", "r²SCAN": {"site_without_the_guest": {"neighbours": "12 Cu at a mean 2.53 Å", "Voronoi_volume_A3": 11.4}, "guest_to_neighbours_A": {"Cu": [2.54, 2.54, 2.54, 2.54, 2.54, 2.54, 2.54, 2.54, 2.54, 2.54, 2.55, 2.55]}, "guest_Voronoi_volume_A3": 11.7, "largest_move_of_the_host_A": 0.02, "guest_Bader_charge_e": 1.75}}], "at_the_boundary": [{"form": "in place of Cu, 1.6 Å from the plane (the roomiest site)", "such_places_per_nm2": 6.39, "r²SCAN": {"site_without_the_guest": {"neighbours": "13 Cu at a mean 2.60 Å", "Voronoi_volume_A3": 12.1}, "guest_to_neighbours_A": {"Cu": [2.53, 2.53, 2.54, 2.54, 2.57, 2.57, 2.6, 2.6, 2.66, 2.66, 2.68, 2.77, 2.77]}, "guest_Voronoi_volume_A3": 12.3, "largest_move_of_the_host_A": 0.11, "guest_Bader_charge_e": 1.63, "segregation_energy_eV": -0.09}}, {"form": "in place of Cu, 0.9 Å from the plane", "such_places_per_nm2": 6.39, "r²SCAN": {"site_without_the_guest": {"neighbours": "12 Cu at a mean 2.58 Å", "Voronoi_volume_A3": 12.0}, "guest_to_neighbours_A": {"Cu": [2.46, 2.47, 2.47, 2.52, 2.52, 2.55, 2.55, 2.56, 2.74, 2.75, 2.79, 2.79]}, "guest_Voronoi_volume_A3": 12.3, "largest_move_of_the_host_A": 0.1, "guest_Bader_charge_e": 1.7, "segregation_energy_eV": -0.04}}, {"form": "in place of Cu, 3.2 Å from the plane", "such_places_per_nm2": 6.39, "r²SCAN": {"site_without_the_guest": {"neighbours": "13 Cu at a mean 2.61 Å", "Voronoi_volume_A3": 12.0}, "guest_to_neighbours_A": {"Cu": [2.47, 2.47, 2.49, 2.54, 2.54, 2.55, 2.55, 2.69, 2.69, 2.72, 2.72, 2.85, 2.86]}, "guest_Voronoi_volume_A3": 12.3, "largest_move_of_the_host_A": 0.12, "guest_Bader_charge_e": 1.67, "segregation_energy_eV": -0.02}}, {"form": "in place of Cu, on the plane", "such_places_per_nm2": 6.39, "r²SCAN": {"site_without_the_guest": {"neighbours": "11 Cu at a mean 2.51 Å", "Voronoi_volume_A3": 11.7}, "guest_to_neighbours_A": {"Cu": [2.44, 2.47, 2.52, 2.52, 2.55, 2.55, 2.56, 2.56, 2.56, 2.56, 2.57]}, "guest_Voronoi_volume_A3": 12.0, "largest_move_of_the_host_A": 0.12, "guest_Bader_charge_e": 1.74, "segregation_energy_eV": 0.03}}, {"form": "in place of Cu, 2.0 Å from the plane", "such_places_per_nm2": 6.39, "r²SCAN": {"site_without_the_guest": {"neighbours": "12 Cu at a mean 2.52 Å", "Voronoi_volume_A3": 11.3}, "guest_to_neighbours_A": {"Cu": [2.5, 2.51, 2.51, 2.53, 2.53, 2.54, 2.54, 2.54, 2.56, 2.56, 2.56, 2.56]}, "guest_Voronoi_volume_A3": 11.5, "largest_move_of_the_host_A": 0.1, "segregation_energy_eV": 0.04}}, {"form": "in place of Cu, 2.5 Å from the plane", "such_places_per_nm2": 6.39, "r²SCAN": {"site_without_the_guest": {"neighbours": "11 Cu at a mean 2.51 Å", "Voronoi_volume_A3": 11.7}, "guest_to_neighbours_A": {"Cu": [2.43, 2.48, 2.5, 2.53, 2.53, 2.55, 2.55, 2.55, 2.56, 2.58, 2.58]}, "guest_Voronoi_volume_A3": 12.0, "largest_move_of_the_host_A": 0.12, "guest_Bader_charge_e": 1.73, "segregation_energy_eV": 0.05}}, {"form": "in place of Cu, 0.9 Å from the plane (the tightest site)", "such_places_per_nm2": 6.39, "r²SCAN": {"site_without_the_guest": {"neighbours": "12 Cu at a mean 2.51 Å", "Voronoi_volume_A3": 11.0}, "guest_to_neighbours_A": {"Cu": [2.45, 2.45, 2.47, 2.47, 2.49, 2.49, 2.52, 2.53, 2.54, 2.54, 2.54, 2.78]}, "guest_Voronoi_volume_A3": 11.3, "largest_move_of_the_host_A": 0.19, "guest_Bader_charge_e": 1.85, "segregation_energy_eV": 0.08}}], "lowest_form": {"segregation_energy_eV": {"r²SCAN": -0.09, "PBEsol": -0.11, "RPBE": -0.05}, "agreement": "In r²SCAN and PBEsol the boundary binds the guest. In RPBE the value is within 0.05 eV of zero. They span 0.06 eV, or 55% of the largest."}, "cohesion": {"method": "The cell is parted at the weakest cut that was found for the clean boundary (others may be as weak) by 13 Å of vacuum, with a dipole correction, and relaxed. The change in the work of separation is the guest's energy on the faces less that in its lowest form at the boundary (Rice and Wang's measure), so a positive one strengthens it and a negative one embrittles it. This is ideal brittle parting, with no plasticity, and it matters only as far as the guest gathers there. r²SCAN relaxed 3 of the potential's forms on the faces.", "lab_check": "This sort passed its lab check, of the sign of a guest's effect on cohesion in metals. Most of those measurements are loose, and the size of the change is unchecked.", "with_the_guest_in_its_lowest_form_on_or_just_under_either_face": {"form": "in place of Cu, 0.5 Å beneath the outermost plane of a face, though open to the vacuum", "r²SCAN": {"site_without_the_guest": {"neighbours": "9 Cu at a mean 2.51 Å"}, "guest_to_neighbours_A": {"Cu": [2.48, 2.48, 2.5, 2.5, 2.54, 2.54, 2.63, 2.63, 2.68]}, "largest_move_of_the_host_A": 0.08, "guest_Bader_charge_e": 1.48, "change_in_work_function_eV": 0.0, "segregation_energy_eV": -0.17}, "change_in_work_of_separation_eV_per_guest": {"r²SCAN": -0.08, "PBEsol": -0.08, "RPBE": 0.02}, "at_this_coverage": {"r²SCAN": {"J_m2": -0.02, "percent_of_the_clean_work": -0.7}}, "agreement": "In r²SCAN and PBEsol it lowers the work of separation of the boundary. In RPBE the value is within 0.05 eV of zero. They span 0.10 eV, or 125% of the largest."}, "with_the_guest_left_where_that_cut_finds_it": "the same form"}, "structure": {"about": "The lowest form at the boundary, relaxed in r²SCAN, in Å, from the guest outwards. The boundary is normal to z.", "cell": [[5.057, 6.193, 0.0], [-5.057, 6.193, 0.0], [0.0, 0.0, 42.538]], "atoms": "Al 0.00 0.00 0.00; Cu 1.28 -2.14 0.43; Cu -1.28 -2.14 0.43; Cu -2.54 0.01 -0.02; Cu 2.54 0.01 -0.02; Cu 1.27 1.73 1.41; Cu -1.27 1.73 1.41; Cu -1.27 2.04 -0.99; Cu 1.27 2.04 -0.99; Cu -1.27 -0.02 -2.34; Cu 1.27 -0.02 -2.34; Cu 0.00 -2.08 -1.70; Cu 1.27 -0.51 2.41; Cu -1.27 -0.51 2.41; Cu 0.00 -2.62 2.48; Cu -2.53 -2.08 -1.70; Cu 2.53 -2.07 -1.70; Cu 0.00 2.04 -3.16; Cu 0.00 1.30 3.57; Cu 1.26 4.07 0.44; Cu -1.26 4.07 0.44; Cu 0.00 3.58 2.49; Cu 2.53 -2.61 2.49; Cu -2.53 -2.61 2.49; Cu -3.79 -0.02 -2.33; Cu 0.00 4.12 -1.69; Cu 3.80 -0.02 -2.33; Cu -1.26 -4.16 -0.99; Cu 1.26 -4.16 -0.99; Cu 3.79 -0.51 2.40; Cu -3.80 -0.51 2.41; Cu -2.53 2.04 -3.16; Cu 2.53 2.04 -3.16; Cu 0.01 -0.03 -4.56; Cu 2.53 1.30 3.57; Cu -1.26 -2.09 -3.87; Cu -2.53 1.30 3.57; Cu 1.27 -2.09 -3.86; Cu 0.00 -0.87 4.78; Cu 1.26 -4.48 1.41; Cu -1.26 -4.48 1.41; Cu -2.53 -0.03 -4.56; Cu 2.54 -0.03 -4.56; Cu 0.00 -4.16 -3.16; Cu 2.53 -0.87 4.77; Cu -2.53 -0.87 4.78; Cu 1.26 -2.95 4.52; Cu -1.27 -2.95 4.52; Cu 1.26 3.24 4.52; Cu -1.27 3.24 4.52; Cu -1.26 4.11 -3.86; Cu 1.27 4.11 -3.86; Cu -1.26 2.03 -5.33; Cu 1.27 2.03 -5.33; Cu 1.26 1.09 5.76; Cu -1.27 1.09 5.76; Cu 0.00 -4.89 3.57; Cu 0.00 -6.18 -0.02; Cu 0.01 -2.10 -6.05; Cu -2.52 -2.10 -6.04; Cu -1.26 -0.04 -6.76; Cu 1.27 -0.04 -6.76; Cu 2.54 -2.10 -6.04; Cu -1.26 -4.16 -5.33; Cu 1.27 -4.16 -5.33; Cu 3.79 1.09 5.76; Cu -3.80 1.09 5.76; Cu 0.00 5.32 4.77; Cu 0.00 -3.06 6.59; Cu 1.26 -0.99 7.10; Cu -1.27 -0.99 7.10; Cu 0.00 3.13 6.59; Cu 0.01 4.09 -6.04; Cu 0.01 6.16 -4.56; Cu 2.53 -3.06 6.59; Cu -2.53 -3.06 6.59; Cu -3.79 -0.04 -6.76; Cu 3.80 -0.04 -6.76; Cu 0.01 2.02 -7.52; Cu 0.00 1.04 7.95; Cu 3.79 -0.99 7.10; Cu -3.79 -0.99 7.10; Cu -2.52 2.02 -7.52; Cu 2.54 2.02 -7.52; Cu 2.53 1.04 7.95; Cu -2.53 1.04 7.95; Cu -1.26 -2.11 -8.23; Cu 1.27 -2.11 -8.23; Cu 0.01 -4.17 -7.52; Cu 0.01 -0.05 -8.96; Cu -1.26 4.08 -8.23; Cu 1.27 4.08 -8.23; Cu -2.52 -0.05 -8.96; Cu 2.54 -0.05 -8.96; Cu -1.26 -3.08 8.71; Cu 1.26 -3.08 8.71; Cu -1.26 3.11 8.71; Cu 1.26 3.11 8.71; Cu 0.00 -1.02 9.35; Cu 0.00 -5.16 7.95; Cu -2.53 -1.02 9.35; Cu 2.53 -1.02 9.35; Cu -1.25 2.01 -9.72; Cu 1.27 2.01 -9.72; Cu -1.26 1.03 10.13; Cu 1.27 1.03 10.13; Cu 0.01 -2.12 -10.41; Cu -1.25 -4.18 -9.72; Cu 1.27 -4.18 -9.72; Cu 0.00 5.17 9.35; Cu 0.01 6.15 -8.96; Cu -3.79 1.03 10.13; Cu 3.79 1.03 10.13; Cu -2.52 -2.12 -10.41; Cu 2.54 -2.12 -10.41; Cu 0.01 4.07 -10.41; Cu -1.25 -0.06 -11.14; Cu 1.28 -0.06 -11.14; Cu 0.00 -3.09 10.87; Cu 0.00 3.10 10.87; Cu -2.52 -3.09 10.87; Cu 2.53 -3.09 10.87; Cu -1.26 -1.03 11.56; Cu 1.27 -1.03 11.56; Cu -3.78 -0.06 -11.14; Cu 3.81 -0.06 -11.14; Cu 0.01 2.00 -11.93; Cu -3.79 -1.03 11.56; Cu 3.80 -1.03 11.56; Cu -2.51 2.00 -11.93; Cu 2.54 2.00 -11.93; Cu 0.01 1.03 12.32; Cu -2.52 1.03 12.32; Cu 2.53 1.03 12.32; Cu 0.01 -4.20 -11.93; Cu -1.25 -2.14 -12.57; Cu 1.28 -2.14 -12.57; Cu -1.25 4.06 -12.57; Cu 1.28 4.06 -12.57; Cu 0.02 -0.07 -13.33; Cu 0.01 -5.16 12.32; Cu -1.26 3.09 13.05; Cu 1.27 3.09 13.05; Cu -1.26 -3.10 13.05; Cu 1.27 -3.10 13.05; Cu -2.51 -0.07 -13.33; Cu 2.55 -0.07 -13.33; Cu 0.01 -1.04 13.76; Cu -2.52 -1.04 13.76; Cu 2.54 -1.04 13.76; Cu -1.25 1.97 -14.17; Cu 1.28 1.97 -14.17; Cu -1.26 1.03 14.52; Cu 1.27 1.03 14.52; Cu 0.02 6.13 -13.33; Cu 0.01 5.16 13.76; Cu -1.25 -4.23 -14.17; Cu 1.28 -4.23 -14.17; Cu 0.02 -2.16 -14.70; Cu -3.78 1.03 14.52; Cu 3.80 1.03 14.52; Cu -2.51 -2.16 -14.70; Cu 2.55 -2.16 -14.70; Cu 0.02 4.03 -14.70; Cu 0.01 3.09 15.23; Cu 0.01 -3.11 15.23; Cu -1.25 -0.11 -15.52; Cu 1.28 -0.11 -15.52; Cu -2.52 3.09 15.23; Cu -2.52 -3.11 15.23; Cu -3.77 -0.11 -15.52; Cu 3.81 -0.11 -15.52; Cu -1.25 -1.04 15.95; Cu 1.28 -1.04 15.95; Cu -3.78 -1.04 15.95; Cu 3.80 -1.04 15.95; Cu 0.02 1.85 -16.49; Cu 0.01 1.02 16.72; Cu -2.51 1.85 -16.49; Cu 2.55 1.84 -16.49; Cu -2.52 1.02 16.72; Cu 2.54 1.02 16.72; Cu -1.25 -2.26 -16.77; Cu 1.28 -2.26 -16.77; Cu 0.02 -4.35 -16.49; Cu -1.25 3.93 -16.77; Cu 1.28 3.93 -16.77; Cu 0.01 -5.17 16.72; Cu 0.02 -0.32 -17.70; Cu -1.25 3.08 17.41; Cu 1.28 3.08 17.41; Cu -1.25 -3.11 17.41; Cu 1.28 -3.11 17.41; Cu -2.51 -0.32 -17.70; Cu 2.55 -0.32 -17.70; Cu 0.01 -1.04 18.12; Cu -2.51 -1.04 18.12; Cu 2.54 -1.04 18.12; Cu 0.02 5.87 -17.70; Cu 0.01 5.15 18.12; Cu -1.25 1.50 -18.85; Cu 1.28 1.50 -18.85; Cu 0.02 -2.59 -18.81; Cu -1.25 1.02 18.95; Cu 1.28 1.02 18.95; Cu 0.02 3.60 -18.81; Cu -2.51 -2.59 -18.81; Cu 2.55 -2.59 -18.81; Cu -3.77 1.50 -18.85; Cu 3.81 1.50 -18.85; Cu -3.78 1.02 18.95; Cu 3.81 1.02 18.95; Cu 0.02 3.07 19.58; Cu 0.02 -3.13 19.58; Cu -1.25 -0.73 -19.87; Cu 1.28 -0.73 -19.87; Cu -2.51 3.07 19.58; Cu 2.54 3.07 19.58; Cu -3.77 -0.73 -19.87; Cu 3.81 -0.73 -19.87; Cu -1.25 -1.05 20.28; Cu 1.28 -1.05 20.28; Cu -3.78 -1.05 20.28; Cu 3.81 -1.05 20.28; Cu -1.25 -3.09 -20.84; Cu 1.28 -3.09 -20.84; Cu -1.25 3.10 -20.84; Cu 1.28 3.10 -20.84; Cu 0.02 0.98 21.25; Cu -2.51 0.98 21.25; Cu 2.55 0.98 21.25; Cu 0.02 -5.22 21.25"}, "run_times": ["relaxations with the learned potential PET-MAD, which propose the guest's sites, 3 runs (108 to 232 atoms): 103 to 435 s each on 16 vCPUs (AMD EPYC, Intel Xeon).", "r²SCAN relaxation, 4 runs (108 to 109 atoms): 95 to 259 s each on 8 vCPUs (AMD EPYC).", "r²SCAN single point, with a search for lower electronic states, in the DFT code (108 atoms): 354 s on 16 vCPUs (AMD EPYC).", "r²SCAN single point, with a search for lower electronic states, in the DFT code, 12 runs (108 to 232 atoms): 31 to 165 s each on one H200.", "PBEsol stresses of the perfect crystal, for its lattice, in the DFT code (1 atoms): 4 s on 16 vCPUs (AMD EPYC).", "PBEsol single point, with a search for lower electronic states, in the DFT code, 2 runs (108 atoms): 319 to 424 s each on 8 vCPUs (AMD EPYC).", "RPBE stresses of the perfect crystal, for its lattice, in the DFT code (1 atoms): 5 s on 16 vCPUs (AMD EPYC).", "RPBE single point, with a search for lower electronic states, in the DFT code, 2 runs (108 atoms): 466 to 614 s each on 8 vCPUs (AMD EPYC).", "r²SCAN relaxation (232 atoms): 412 s on 16 vCPUs (AMD EPYC).", "r²SCAN relaxation, 13 runs (232 atoms): 16 to 26 s each on one H200.", "PBEsol single point, with a search for lower electronic states, in the DFT code, 3 runs (232 atoms): 39 to 58 s each on one H200.", "RPBE single point, with a search for lower electronic states, in the DFT code, 4 runs (232 atoms): 42 to 70 s each on one H200.", "PBEsol single point, with a search for lower electronic states, in the DFT code (232 atoms): 60 s on one H100."]}